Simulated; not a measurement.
{"material": "amorphous Sb₁₉Ge₁₈Se₅₃.₅Te₉.₄", "family": "chalcogenide glasses", "design": {"Ge": 18, "As": 0, "Sb": 19, "Si": 0, "Ga": 0, "chalcogens": {"Se": 85, "Te": 15}}, "nominal_atomic_percent": {"Sb": 19, "Ge": 18, "Se": 53.55, "Te": 9.45}, "method": "One small cell of this glass, which a learned potential quenched from the melt. r²SCAN-D3 in the DFT code relaxed the atoms without spin, in a cell whose volume the potential had set, and HSE06 was run on the result. A gap lies between a cell's highest filled and lowest empty levels at Γ. The gap without tail states leaves about four orbitals per hundred atoms out of each band. The formation energy is from the elements' crystals, with no correction. The quench is many orders of magnitude faster than any real melt's, and the glass has no hydrogen or pores, so a deposited film may be denser or lighter. This composition may crystallise or unmix when it is really melted. In tests r²SCAN-D3 lowered the potential's resting cells by 20 to 75 meV/atom, so the potential's structures are approximate.", "check_against_measurements": "None of these values has been checked against measurements.", "atoms_in_the_cell": {"Ge": 15, "Sb": 16, "Se": 44, "Te": 8}, "shows_crystalline_order": false, "formation_energy_ev_per_atom": -0.158, "r2scan_gap_ev": 0.942, "r2scan_gap_without_tail_states_ev": 1.504, "hse06_gap_ev": 1.293, "hse06_gap_without_tail_states_ev": 1.924, "relaxation": {"converged": true, "steps": 9, "energy_change_ev": -1.816, "largest_force_left_ev_per_angstrom": 0.061}, "structure_from_the_learned_potential": {"cubic_cell_side_angstrom": 13.851, "positions_angstrom": {"Ge": [[6.556, 6.011, 0.258], [2.85, 3.808, 11.104], [8.485, 6.577, 8.242], [4.388, 0.975, 2.283], [3.756, 5.813, 7.912], [7.653, 8.82, 2.455], [5.915, 5.872, 10.369], [7.301, 3.088, 2.586], [4.118, 8.37, 1.705], [3.235, 0.971, 5.209], [10.572, 11.937, 12.231], [11.727, 5.564, 8.038], [1.371, 6.318, 0.523], [11.899, 9.144, 9.711], [8.699, 11.024, 5.422]], "Sb": [[11.35, 2.37, 5.629], [9.566, 5.59, 11.755], [1.711, 10.465, 8.394], [13.033, 9.379, 5.281], [10.483, 11.697, 2.152], [6.407, 8.2, 6.34], [6.784, 0.644, 5.801], [4.832, 12.384, 9.667], [12.38, 8.222, 13.39], [1.455, 12.746, 11.371], [12.144, 5.676, 4.05], [1.283, 2.409, 0.704], [1.063, 10.11, 2.176], [1.099, 1.946, 7.975], [8.713, 12.535, 8.885], [6.664, 10.433, 12.487]], "Se": [[5.884, 4.721, 8.253], [2.814, 4.442, 13.672], [10.159, 13.419, 0.215], [4.855, 7.565, 13.439], [4.12, 13.056, 3.876], [12.326, 12.985, 3.567], [5.688, 4.769, 2.09], [12.343, 2.356, 8.028], [9.164, 10.078, 11.74], [6.616, 4.46, 12.207], [6.506, 10.821, 6.358], [0.333, 8.404, 9.084], [1.019, 0.462, 5.811], [10.625, 7.86, 7.78], [7.438, 3.038, 4.959], [11.931, 6.938, 11.116], [5.687, 8.026, 3.54], [3.647, 10.627, 1.348], [3.458, 2.741, 3.608], [6.671, 1.041, 1.577], [4.566, 1.36, 7.121], [8.836, 12.857, 3.905], [3.125, 10.604, 10.744], [6.446, 12.882, 11.654], [10.324, 11.46, 7.101], [0.153, 12.4, 9.148], [12.44, 8.994, 2.747], [10.64, 13.445, 10.393], [3.856, 7.926, 6.789], [3.165, 0.629, 0.283], [9.271, 8.974, 4.253], [12.688, 10.864, 12.507], [8.463, 1.042, 7.774], [2.305, 7.064, 2.597], [1.122, 8.197, 12.966], [10.387, 4.858, 5.942], [1.531, 10.309, 4.733], [8.533, 7.255, 0.829], [0.388, 3.89, 10.858], [13.787, 6.9, 5.662], [7.478, 7.669, 10.272], [3.279, 0.474, 10.371], [13.312, 3.363, 4.252], [9.624, 4.564, 9.323]], "Te": [[7.165, 11.124, 1.333], [10.025, 2.998, 13.022], [12.859, 5.361, 0.785], [9.742, 3.674, 1.801], [1.916, 4.391, 6.739], [0.337, 12.919, 1.887], [3.297, 6.499, 10.433], [13.675, 1.767, 12.138]]}}, "structure_relaxed_by_dft": {"cubic_cell_side_angstrom": 13.851, "positions_angstrom": {"Ge": [[6.284, 6.077, 0.293], [2.923, 3.788, 11.427], [8.452, 6.282, 8.124], [4.413, 0.979, 2.244], [3.773, 5.565, 7.978], [7.417, 8.846, 2.652], [5.88, 5.858, 10.4], [7.317, 3.118, 2.513], [4.258, 8.705, 1.592], [3.299, 0.839, 5.163], [10.583, 11.876, 12.198], [11.76, 5.485, 7.96], [1.389, 6.45, 0.656], [11.702, 9.071, 9.557], [8.741, 10.954, 5.464]], "Sb": [[11.426, 2.348, 5.664], [9.676, 5.816, 11.77], [1.666, 10.734, 8.408], [12.985, 9.384, 4.951], [10.499, 11.658, 2.059], [6.588, 8.19, 6.39], [6.902, 0.65, 5.75], [4.91, 12.287, 9.868], [12.354, 8.352, 13.341], [1.612, 12.932, 11.54], [12.038, 5.828, 3.757], [1.215, 2.452, 0.969], [1.079, 10.389, 1.927], [1.205, 1.972, 7.963], [8.735, 12.407, 8.854], [6.844, 10.097, 12.591]], "Se": [[5.799, 4.364, 8.529], [2.778, 4.509, 0.035], [10.072, 13.373, 0.1], [4.565, 7.46, 13.302], [4.178, 12.996, 3.753], [12.269, 13.063, 3.364], [5.69, 4.859, 2.239], [12.488, 2.249, 8.057], [9.327, 9.912, 11.776], [6.622, 4.567, 12.295], [6.616, 10.874, 6.557], [0.202, 8.664, 8.59], [1.104, 0.415, 5.86], [10.516, 7.723, 7.717], [7.389, 3.088, 4.898], [12.032, 6.915, 11.059], [5.537, 8.251, 3.956], [3.416, 10.89, 0.92], [3.5, 2.694, 3.627], [6.672, 1.096, 1.491], [4.69, 1.175, 7.054], [8.814, 12.709, 3.862], [3.128, 10.525, 10.694], [6.297, 12.575, 12.039], [10.414, 11.407, 7.093], [0.187, 12.66, 9.365], [12.241, 8.753, 2.57], [10.626, 13.389, 10.351], [4.054, 7.744, 6.978], [3.227, 0.92, 0.208], [9.164, 8.869, 4.379], [12.75, 10.855, 12.491], [8.356, 0.992, 7.901], [2.291, 7.466, 2.56], [1.061, 8.166, 12.883], [10.271, 4.64, 6.134], [1.482, 10.445, 4.513], [8.239, 7.366, 0.897], [0.492, 3.802, 10.897], [13.663, 6.9, 5.435], [7.318, 7.663, 9.982], [3.493, 0.519, 10.451], [13.265, 3.459, 4.209], [9.699, 4.49, 9.554]], "Te": [[7.114, 11.084, 1.369], [10.138, 3.212, 12.965], [12.992, 5.275, 0.974], [9.83, 3.431, 1.826], [1.939, 4.409, 6.551], [0.435, 13.28, 1.815], [3.286, 6.406, 10.505], [0.011, 1.687, 12.237]]}}, "run_times": ["a learned potential's quench at 0.5 K/ps in LAMMPS, 4 melts to a run, 4 runs (400 to 401 atoms): 5,885 to 7,632 s each on 4 vCPUs (AMD EPYC).", "a learned potential's quench of 6 small cells in LAMMPS (83 atoms): 365 s on 4 vCPUs (AMD EPYC).", "r²SCAN-D3 relaxation, 6 runs (78 to 84 atoms): 255 to 559 s each on 16 vCPUs (Intel Xeon).", "r²SCAN-D3 single point, 6 runs (78 to 84 atoms): 10 to 25 s each on 16 vCPUs (AMD EPYC, Intel Xeon).", "HSE06 single point, 6 runs (78 to 84 atoms): 30 to 80 s each on 16 vCPUs (AMD EPYC, Intel Xeon)."]}